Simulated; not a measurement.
{"material": "Fd-3m Ag₂MoO₄(111) on R-3m NaLuS₂(0001)", "family": "junctions of semiconductors and insulators", "design": {"substrate": "NaLuS2", "film": "Ag2MoO4", "fit": 1}, "method": "One abrupt interface between two stoichiometric slabs in vacuum, at 0 K, with the film strained to the substrate. Indices are on the axes of each space group's standard setting. Each crystal was relaxed beforehand in r²SCAN+rVV10 in VASP. The learned potential PET-MAD ranked its faces and endings, and with D3 chose the arrangement, and but for magnetic metals and some other magnets set the film's thinning and inner displacements and each slab's far face, which DFT holds as they are. r²SCAN+rVV10 in our DFT code (PAW, 480 eV, dipole correction) relaxed up to 6 Å on each side of the interface, and the same atoms of each slab alone, for up to three pairs of endings. The values are those of the pair with the highest work of separation less the cost of its two cuts, which is the potential's less what the bare slabs gain in DFT. Band edges are those of the unstrained bulk crystals in HSE06, plus any spin–orbit shift from r²SCAN in VASP, lined up by the atoms' potentials in each slab's middle, and followed to the interface along any field there.", "check_against_measurements": {"summary": "The valence offsets were compared with published measurements on 103 pairs, whatever face was measured, and the conduction offsets on 40, many of them derived from measured gaps. They were 0.91 and 0.93 eV off (root mean square). Half of the valence offsets were within 0.38 eV, but 19 missed by over 1 eV, and the worst by 3.9 eV. Sorted afterwards, those with a face that is said to be made neutral by a partly filled plane, or with a warning of a field, did no better than predicting no change, and those with a gap of over 6 eV were about 1.2 eV off. The work and the dipole are unchecked. About a fifth of the library was added after this comparison: most of its magnets, ordered alloys and semimetals, every crystal of over 24 atoms, and those with Pr, Nd or a noble gas.", "properties": {"valence offset": {"bar": "missed, with a mean error in a change of 0.92 eV, against a bar of 0.35 and 1.76 for predicting no change", "least_change_taken_as_resolved": "0.95 eV"}, "conduction offset": {"bar": "missed, with a mean error in a change of 0.70 eV, against a bar of 0.35 and 1.42 for predicting no change", "least_change_taken_as_resolved": "0.95 eV"}}}, "known_limit": "Where our DFT code holds a lanthanide's 4f shell in the core, it uses pslibrary's PAW files with an added f projector. That projector was set by agreement with VASP, so a repeat in VASP isn't wholly independent. Our DFT code often warns that a k-mesh, which is shifted off Γ, lacks the crystal's symmetry. For 107 bulk crystals with that warning, the HSE06 gaps were within 0.1 eV of VASP's. Its effect on the slabs is untested.", "warnings": ["The 4f electrons of Lu are held in the core, as for a trivalent atom, by pslibrary's PAW files with an added f projector that was set by agreement with VASP.", "Nothing tests how far the two crystals would react in time, or whether this interface could be grown. Other faces, endings or oxygen contents can give very different values."], "caution": "Some of these results are doubtful; see the notes after them.", "substrate": {"formula": "NaLuS2", "space_group": "R-3m", "lattice_lengths_A": [3.865, 3.865, 19.616], "face": "(0001)", "cells_in_the_ending": 2, "outer_planes_before_relaxing": "Na, S₂ at 1.8 Å", "on_the_relaxed_bare_face": "each element's outermost atom lies at a depth of 0.0 Å for Na, 1.4 Å for S and 2.9 Å for Lu", "hse06_gap_eV": 3.25, "r2scan_rvv10_gap_without_spin_orbit_coupling_eV": 2.73, "spin_orbit_coupling_included": true, "bare_ionisation_energy_eV": 3.44, "bare_electron_affinity_eV": 0.2}, "film": {"formula": "Ag2MoO4", "space_group": "Fd-3m", "lattice_lengths_A": [9.24, 9.24, 9.24], "face": "(111)", "cells_in_the_ending": 2, "outer_planes_before_relaxing": "Ag₃, O₈ at 1.4 Å, Mo₂ at 2.0 Å, Ag₂ at 2.7 Å", "on_the_relaxed_bare_face": "each element's outermost atom lies at a depth of 0.0 Å for O, 0.5 Å for Ag and 1.1 Å for Mo", "note": "The lattice lengths are the unstrained crystal's, and the bare levels the strained film's.", "hse06_gap_eV": 3.5, "r2scan_rvv10_gap_without_spin_orbit_coupling_eV": 2.34, "spin_orbit_coupling_included": true, "bare_ionisation_energy_eV": 6.9, "bare_electron_affinity_eV": 3.4}, "fit": "2 cells of Ag₂MoO₄(111) on 6 of NaLuS₂(0001), with [1-10] along [1-100], in 77.6 Å² and 184 atoms; the film is strained by +2.5% and +2.5% in the plane and −3.3% along its normal", "values": {"valence_offset_eV": -0.78, "conduction_offset_eV": -0.53, "work_of_separation_J_per_m2": 1.53, "shortest_distance_across_A": 2.3, "interface_dipole_eV": 2.68, "alignment": "staggered (type II), with the lower conduction edge in Ag₂MoO₄ and the higher valence edge in NaLuS₂"}, "standard_errors": {}, "definitions": {"valence_offset_eV": "The film's valence edge less the substrate's.", "conduction_offset_eV": "The film's conduction edge less the substrate's.", "work_of_separation_J_per_m2": "The energy to part the interface into two relaxed slabs, with the film still strained.", "shortest_distance_across_A": "The shortest distance between an atom of the substrate and one of the film.", "interface_dipole_eV": "How far joining raises the film's levels against the substrate's, from where a common vacuum level puts them."}, "search": ["the learned potential PET-MAD, with D3's dispersion, relaxed 32 placings of 2 pairs of endings, and has a work of separation of 1.57 J/m² for this one", "NaLuS₂(0001) is made neutral by a partly filled outer plane, and ends, before relaxing and in 2 cells of its face, in Na, S₂ at 1.8 Å", "Ag₂MoO₄(111) is made neutral by a partly filled outer plane, and ends, before relaxing and in 2 cells of its face, in Ag₃, O₈ at 1.4 Å, Mo₂ at 2.0 Å, Ag₂ at 2.7 Å"], "other_endings": ["in the same DFT with Ag₂MoO₄ ending in O₂, Ag at 1.1 Å, Mo₂ at 1.8 Å, O₆ at 2.4 Å, which ranks 1.28 J/m² behind: valence offset −2.07 eV, conduction offset −1.82 eV, dipole +2.53 eV and work of separation 0.35 J/m², with a bare ionisation energy of 8.05 eV for Ag₂MoO₄ and O–Na nearest across (its joined cell's furthest atom, of O, moved 1.97 Å; less sure, for next to no gap in the joined cell, a rearranged joined cell and a rearranged bare slab)"], "bonding": "shortest distance across 2.30 Å (O–Na, the film's atom first); contacts within 1.17 times their covalent radii and 0.7 Å of both atoms' shortest: O–Na 11.6 per nm² at 2.30–2.41 Å, Ag–S 7.7 per nm² at 2.54–2.61 Å", "structure": {"cell_A": [[-5.797, -3.347, 0.0], [5.797, -10.041, 0.0], [0.0, 0.0, 53.76]], "symbols": "Na S S Lu Lu S S Na Na S S Lu Lu S S Na Na S S Lu Lu S S Na Na S S Lu Lu S S Na Na S S Lu Lu S S Na Na S S Lu Lu S S Na Na S S Lu Lu S S Na Na S S Lu Lu S S Na Na S S Lu Lu S S Na Ag Ag Ag O O O O O O O O Mo Mo Ag Ag Mo Mo O O O O O O O O Ag Ag Ag Ag Ag Ag O O O O O O O O Mo Mo Ag Ag Mo Mo O O O O O O O O Ag Ag Ag Ag Ag Ag O O O O O O O O Mo Mo Ag Ag Mo Mo O O O O O O O O Ag Ag Ag Ag Ag Ag O O O O O O O O Mo Mo Ag Ag Mo Mo O O O O O O O O Ag Ag Ag", "substrate_atoms": 72, "positions_from_the_learned_potential_A": [[-0.03, -6.71, 6.92], [-1.94, -7.81, 8.34], [0.0, -4.46, 8.29], [1.95, -5.57, 9.79], [-1.96, -5.59, 9.82], [0.01, -6.69, 11.29], [1.92, -3.35, 11.29], [0.0, -4.46, 13.07], [-1.93, -7.81, 13.07], [-1.93, -5.58, 14.86], [1.93, -5.58, 14.86], [-3.86, -6.69, 16.34], [0.0, -6.69, 16.34], [0.0, -4.46, 17.82], [-1.93, -7.81, 17.82], [1.93, -5.58, 19.61], [-1.93, -5.58, 19.61], [-0.01, -6.7, 21.37], [-3.87, -6.68, 21.37], [-1.98, -7.83, 22.86], [0.03, -4.5, 22.86], [1.93, -5.58, 24.34], [-1.92, -5.59, 24.33], [-0.89, -7.19, 26.36], [-1.96, -3.36, 6.92], [-3.87, -4.46, 8.34], [3.87, -11.15, 8.29], [0.01, -2.22, 9.79], [1.91, -12.28, 9.82], [-1.92, -3.34, 11.29], [5.78, -10.05, 11.29], [-1.93, -1.12, 13.07], [-3.86, -4.46, 13.07], [-3.86, -2.23, 14.86], [0.0, -2.23, 14.86], [-5.8, -3.35, 16.34], [-1.93, -3.35, 16.34], [-1.93, -1.12, 17.82], [-3.86, -4.46, 17.82], [0.0, -2.23, 19.61], [-3.86, -2.23, 19.61], [-1.92, -3.35, 21.38], [-0.01, -0.01, 21.38], [-3.85, -4.42, 22.88], [3.83, -11.18, 22.87], [-0.0, -2.25, 24.31], [1.94, -12.27, 24.34], [-1.08, -3.8, 26.37], [1.91, -10.06, 6.92], [-0.01, -11.16, 8.34], [1.94, -7.81, 8.29], [3.88, -8.92, 9.79], [-0.02, -8.94, 9.82], [1.94, -10.03, 11.29], [3.85, -6.7, 11.29], [1.93, -7.81, 13.07], [-0.0, -11.16, 13.07], [-0.0, -8.93, 14.86], [3.86, -8.93, 14.86], [-1.93, -10.04, 16.34], [1.93, -10.04, 16.34], [1.93, -7.81, 17.82], [-0.0, -11.16, 17.82], [3.86, -8.93, 19.61], [-0.0, -8.93, 19.61], [1.94, -10.03, 21.37], [-1.92, -10.06, 21.38], [0.05, -11.17, 22.85], [1.92, -7.77, 22.88], [3.88, -8.91, 24.34], [-0.01, -8.93, 24.31], [-1.04, -10.51, 26.36], [3.26, -10.52, 45.7], [-3.38, -4.6, 46.22], [-2.56, -7.4, 46.28], [-0.34, -10.67, 45.08], [-0.7, -7.86, 45.45], [1.97, -8.96, 45.18], [-1.12, -4.5, 45.9], [-0.96, -1.69, 46.23], [1.4, -3.09, 46.84], [-3.89, -2.68, 45.27], [1.6, -5.35, 45.12], [0.27, -9.1, 44.65], [-0.04, -3.09, 45.72], [-1.73, -5.79, 44.08], [3.89, -8.53, 43.86], [-4.11, -2.69, 43.52], [1.79, -5.34, 43.4], [0.11, -8.91, 42.86], [0.37, -2.87, 44.03], [2.28, -11.21, 42.89], [-3.09, -3.99, 42.84], [-0.05, -12.97, 43.06], [-3.01, -7.28, 42.87], [2.67, -6.81, 42.92], [0.16, -5.43, 42.65], [-1.01, -3.73, 41.59], [-0.98, -7.26, 41.48], [-4.26, -5.62, 41.63], [-0.98, -10.52, 41.5], [-1.17, -0.83, 41.64], [2.06, -8.94, 41.61], [-4.75, -3.67, 40.17], [1.07, -10.76, 40.18], [-2.27, -2.17, 40.2], [1.05, -7.01, 40.17], [1.07, -4.07, 40.18], [-2.27, -8.87, 40.2], [-1.96, -5.52, 40.16], [3.83, -8.87, 40.16], [1.87, -12.23, 39.59], [1.87, -5.54, 39.59], [-0.04, -8.88, 38.98], [-0.04, -2.18, 38.98], [-1.96, -5.52, 38.36], [3.84, -8.87, 38.36], [1.88, -12.23, 37.8], [1.88, -5.54, 37.8], [-1.13, -4.05, 37.79], [-1.16, -6.99, 37.78], [-3.62, -5.54, 37.76], [-1.13, -10.74, 37.79], [4.64, -10.34, 37.78], [2.18, -8.89, 37.76], [0.92, -7.2, 36.4], [0.93, -10.55, 36.4], [-1.97, -8.88, 36.4], [-4.87, -3.86, 36.4], [0.93, -3.86, 36.4], [-1.97, -2.19, 36.4], [-2.82, -7.01, 35.01], [-2.8, -4.07, 35.02], [-0.33, -5.52, 35.04], [2.98, -10.36, 35.01], [3.0, -7.42, 35.02], [-0.33, -12.21, 35.04], [-0.03, -8.87, 35.0], [-0.03, -2.18, 35.0], [-1.99, -5.54, 34.44], [3.8, -8.89, 34.44], [1.89, -12.22, 33.82], [1.89, -5.53, 33.82], [-0.02, -8.87, 33.21], [-0.02, -2.17, 33.21], [-1.99, -5.54, 32.64], [3.81, -8.88, 32.64], [0.8, -7.4, 32.63], [0.78, -10.34, 32.62], [-1.69, -8.89, 32.6], [-5.0, -4.05, 32.63], [0.78, -3.65, 32.62], [-1.69, -2.2, 32.6], [2.77, -10.69, 31.31], [-3.01, -3.79, 31.29], [-0.03, -12.22, 31.25], [-2.98, -7.28, 31.3], [2.82, -7.15, 31.26], [-0.01, -5.52, 31.25], [-0.91, -10.34, 29.85], [-0.86, -7.43, 29.88], [1.65, -8.92, 29.96], [-0.98, -3.65, 29.85], [-0.98, -0.73, 29.92], [-4.26, -5.54, 29.97], [1.8, -12.27, 29.67], [1.88, -5.49, 29.69], [-0.02, -8.9, 29.34], [-0.12, -2.17, 29.35], [-2.11, -5.57, 28.94], [3.75, -8.94, 28.77], [1.82, -12.28, 27.89], [1.89, -5.5, 27.91], [0.04, -8.88, 27.57], [-0.06, -2.13, 27.57], [2.71, -10.83, 27.4], [-3.12, -3.73, 27.4], [0.12, -12.24, 27.37], [-3.0, -7.39, 27.4], [2.71, -6.99, 27.41], [0.19, -5.46, 27.39], [-3.88, -5.57, 26.02], [4.85, -10.55, 26.02], [1.95, -8.94, 26.03]], "relaxed_positions_A": [[-0.03, -6.71, 6.92], [-1.94, -7.81, 8.34], [0.0, -4.46, 8.29], [1.95, -5.57, 9.79], [-1.96, -5.59, 9.82], [0.01, -6.69, 11.29], [1.92, -3.35, 11.29], [0.0, -4.46, 13.07], [-1.93, -7.81, 13.07], [-1.93, -5.58, 14.86], [1.93, -5.58, 14.86], [-3.86, -6.69, 16.34], [0.0, -6.69, 16.34], [0.0, -4.46, 17.82], [-1.93, -7.81, 17.82], [1.93, -5.58, 19.61], [-1.93, -5.58, 19.61], [-0.02, -6.7, 21.4], [-3.87, -6.67, 21.4], [-1.98, -7.83, 22.87], [0.04, -4.5, 22.86], [1.93, -5.58, 24.34], [-1.92, -5.58, 24.35], [-0.87, -7.19, 26.36], [-1.96, -3.36, 6.92], [-3.87, -4.46, 8.34], [3.87, -11.15, 8.29], [0.01, -2.22, 9.79], [1.91, -12.28, 9.82], [-1.92, -3.34, 11.29], [5.78, -10.05, 11.29], [-1.93, -1.12, 13.07], [-3.86, -4.46, 13.07], [-3.86, -2.23, 14.86], [0.0, -2.23, 14.86], [-5.8, -3.35, 16.34], [-1.93, -3.35, 16.34], [-1.93, -1.12, 17.82], [-3.86, -4.46, 17.82], [0.0, -2.23, 19.61], [-3.86, -2.23, 19.61], [-1.92, -3.35, 21.4], [-0.01, -0.01, 21.41], [-3.85, -4.42, 22.89], [3.83, -11.18, 22.88], [-0.0, -2.25, 24.32], [1.94, -12.26, 24.35], [-1.09, -3.79, 26.37], [1.91, -10.06, 6.92], [-0.01, -11.16, 8.34], [1.94, -7.81, 8.29], [3.88, -8.92, 9.79], [-0.02, -8.94, 9.82], [1.94, -10.03, 11.29], [3.85, -6.7, 11.29], [1.93, -7.81, 13.07], [0.0, -11.16, 13.07], [0.0, -8.93, 14.86], [3.86, -8.93, 14.86], [-1.93, -10.04, 16.34], [1.93, -10.04, 16.34], [1.93, -7.81, 17.82], [0.0, -11.16, 17.82], [3.86, -8.93, 19.61], [0.0, -8.93, 19.61], [1.95, -10.02, 21.4], [-1.92, -10.06, 21.4], [0.06, -11.17, 22.86], [1.92, -7.76, 22.89], [3.88, -8.9, 24.35], [-0.01, -8.93, 24.32], [-1.05, -10.51, 26.37], [3.24, -10.53, 45.74], [-3.39, -4.6, 46.26], [-2.58, -7.4, 46.32], [-0.36, -10.67, 45.12], [-0.71, -7.86, 45.49], [1.95, -8.97, 45.22], [-1.14, -4.5, 45.94], [-0.98, -1.69, 46.26], [1.39, -3.09, 46.87], [-3.9, -2.69, 45.31], [1.58, -5.36, 45.16], [0.25, -9.11, 44.69], [-0.06, -3.1, 45.76], [-1.74, -5.79, 44.12], [3.87, -8.53, 43.9], [-4.13, -2.7, 43.56], [1.77, -5.35, 43.43], [0.09, -8.92, 42.9], [0.35, -2.88, 44.06], [2.26, -11.22, 42.93], [-3.11, -4.0, 42.88], [-0.06, -12.98, 43.1], [-3.03, -7.29, 42.91], [2.65, -6.81, 42.96], [0.15, -5.44, 42.68], [-1.03, -3.73, 41.63], [-1.0, -7.26, 41.51], [-4.28, -5.62, 41.66], [-1.0, -10.53, 41.54], [-1.18, -0.83, 41.68], [2.04, -8.95, 41.65], [-4.76, -3.67, 40.21], [1.05, -10.77, 40.22], [-2.28, -2.18, 40.23], [1.03, -7.02, 40.21], [1.05, -4.07, 40.22], [-2.28, -8.87, 40.23], [-1.98, -5.53, 40.19], [3.82, -8.88, 40.19], [1.85, -12.24, 39.63], [1.85, -5.55, 39.63], [-0.06, -8.88, 39.02], [-0.06, -2.19, 39.02], [-1.97, -5.53, 38.4], [3.82, -8.87, 38.4], [1.86, -12.24, 37.84], [1.86, -5.54, 37.84], [-1.15, -4.06, 37.83], [-1.17, -7.0, 37.82], [-3.64, -5.55, 37.8], [-1.15, -10.75, 37.83], [4.62, -10.35, 37.82], [2.16, -8.89, 37.8], [0.91, -7.21, 36.44], [0.91, -10.56, 36.44], [-1.99, -8.89, 36.44], [-4.89, -3.86, 36.44], [0.91, -3.86, 36.44], [-1.99, -2.19, 36.44], [-2.83, -7.02, 35.05], [-2.81, -4.07, 35.06], [-0.35, -5.52, 35.08], [2.96, -10.37, 35.05], [2.98, -7.42, 35.06], [-0.35, -12.22, 35.08], [-0.05, -8.88, 35.03], [-0.05, -2.18, 35.03], [-2.01, -5.55, 34.47], [3.79, -8.89, 34.47], [1.87, -12.23, 33.86], [1.87, -5.54, 33.86], [-0.04, -8.87, 33.24], [-0.04, -2.18, 33.24], [-2.01, -5.54, 32.68], [3.79, -8.89, 32.68], [0.78, -7.4, 32.67], [0.76, -10.35, 32.66], [-1.7, -8.89, 32.64], [-5.01, -4.06, 32.67], [0.76, -3.65, 32.66], [-1.7, -2.2, 32.64], [2.78, -10.65, 31.31], [-3.0, -3.82, 31.29], [-0.07, -12.23, 31.26], [-2.98, -7.26, 31.29], [2.82, -7.16, 31.26], [-0.03, -5.53, 31.26], [-0.91, -10.34, 29.9], [-0.88, -7.43, 29.92], [1.63, -8.91, 30.0], [-0.97, -3.66, 29.9], [-0.96, -0.74, 29.96], [-4.24, -5.55, 30.0], [1.81, -12.28, 29.76], [1.87, -5.5, 29.75], [-0.03, -8.89, 29.37], [-0.11, -2.19, 29.38], [-2.09, -5.56, 28.88], [3.74, -8.95, 28.74], [1.83, -12.28, 27.98], [1.89, -5.5, 27.97], [0.03, -8.89, 27.61], [-0.07, -2.15, 27.62], [2.7, -10.82, 27.49], [-3.12, -3.72, 27.48], [0.12, -12.24, 27.45], [-3.0, -7.4, 27.46], [2.71, -7.0, 27.47], [0.19, -5.46, 27.45], [-3.87, -5.57, 26.02], [4.87, -10.54, 26.02], [1.96, -9.0, 26.01]], "largest_force_eV_per_A": 0.035}, "notes_on_the_results": {"warnings": ["NaLuS₂'s bare levels, and so the dipole, are those of its partly filled plane, and may be far from a real surface's. So may the line-up, where the crystals hardly bond.", "Ag₂MoO₄'s bare levels, and so the dipole, are those of its partly filled plane, and may be far from a real surface's. So may the line-up, where the crystals hardly bond.", "The joined cell has rearranged, moving an atom of Na in NaLuS₂ by 3.0 Å, and another search could end elsewhere.", "Alone, the slab of NaLuS₂ has rearranged, moving an atom of Na by 3.8 Å. Its bare levels are that slab's, and the work is measured against it.", "Alone, the slab of Ag₂MoO₄ has rearranged, moving an atom of O by 1.8 Å. Its bare levels are that slab's, and the work is measured against it."]}, "run_times": ["structure search with the learned potential PET-MAD and D3 (184 atoms): 884 s on 16 vCPUs (AMD EPYC).", "r²SCAN+rVV10 potentials and edges of a bulk crystal in our DFT code (4 atoms): 4 s on 16 vCPUs (AMD EPYC).", "HSE06 band edges of a bulk crystal in our DFT code (4 atoms): 17 s on 16 vCPUs (AMD EPYC).", "r²SCAN+rVV10 potentials and edges of a bulk crystal in our DFT code (14 atoms): 8 s on 16 vCPUs (Intel Xeon).", "HSE06 band edges of a bulk crystal in our DFT code (14 atoms): 13 s on 16 vCPUs (AMD EPYC).", "r²SCAN+rVV10 relaxation of a slab in our DFT code, 4 runs (72 to 184 atoms): 213 to 7,645 s each on 16 vCPUs (AMD EPYC).", "r²SCAN+rVV10 single point of a slab in our DFT code, 3 runs (72 to 184 atoms): 69 to 2,867 s each on 16 vCPUs (AMD EPYC).", "r²SCAN+rVV10 relaxation of a slab in our DFT code, 2 runs (112 atoms): 204 to 207 s each on 16 vCPUs (AMD EPYC).", "r²SCAN+rVV10 single point of a slab in our DFT code, 2 runs (112 atoms): 63 to 91 s each on 16 vCPUs (AMD EPYC)."]}